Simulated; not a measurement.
{"series": "Adsorption of TaCl5 on the bare nonpolar faces of hexagonal semiconductors", "what_changes": "the compound", "about": "These values are gathered from the members' own records, and the series may have further members that aren't given here. A pair of members is compared in the methods that have both. The methods disagree on it if two put it in opposite orders, each by more than any stated margin, and it's otherwise too close to tell if one is within that margin. Signs are counted likewise. A percentage is null where the mean size is within the margin. Agreement between methods doesn't show that they're right.", "quantities": [{"quantity": "adsorption energy, in eV", "methods_and_checks": ["Plane-wave PAW DFT, with one adsorbate in a periodic slab's cell. A learned potential proposed the poses, r²SCAN+rVV10 relaxed the best, and the other functionals took its lowest structure, which they relaxed again on metals and left as it was elsewhere, so another form may be lower in them. Each value is for the lowest structure found in which the adsorbate stays whole, counted from the clean slab and the free adsorbate, and is negative for binding. A member that reacted in every start, or in effect in its lowest structure, is missing. Reactions weren't searched for and no barrier was calculated, so a member with no remark on a lower product may be only metastable too. Members can also differ in their cell, as each one's coverage shows, and unlike surfaces in their slab's thickness and in how fully they're ended."], "members": [{"member": "bare AlN(10-10)", "note": "1.1 per nm²; Ta bonded to the surface's N at 2.05 Å, with 1 Ta–Cl bond much stretched; the search also met a lower product of a reaction, at -5.93 eV in r²SCAN+rVV10; its class is unchecked against measurements; its own record has a doubt", "r²SCAN+rVV10": -5.59, "rev-vdW-DF2": -5.14, "RPBE-D3": -5.16, "HSE06-D3": -6.18, "ωB97M-V": -5.8}, {"member": "bare GaN(10-10)", "note": "1.0 per nm²; Ta bonded to the surface's N at 2.05 Å, with 1 Ta–Cl bond much stretched; its class is unchecked against measurements; its own record has a doubt", "r²SCAN+rVV10": -4.32, "rev-vdW-DF2": -3.8, "RPBE-D3": -3.73, "HSE06-D3": -4.79, "ωB97M-V": -4.56}, {"member": "bare wurtzite ZnO(10-10)", "note": "0.7 per nm²; Ta bonded to the surface's O at 1.88 Å, with 1 Zn–O bond of the slab opened; the search also met a lower product of a reaction, at -4.06 eV in r²SCAN+rVV10; its class is unchecked against measurements", "r²SCAN+rVV10": -3.95, "rev-vdW-DF2": -3.37, "RPBE-D3": -3.34, "HSE06-D3": -4.22, "ωB97M-V": -4.2}], "agreement": {"margin": 0.05, "all methods": {"on_each_member's_sign": {"agree": 3, "disagree": 0}, "on_each_pair's_order": {"agree": 3, "disagree": 0}}, "rev-vdW-DF2 against r²SCAN+rVV10": {"on_each_member's_sign": {"agree": 3, "disagree": 0}, "on_each_pair's_order": {"agree": 3, "disagree": 0}, "mean_difference": 0.517, "mean_absolute_difference_as_percent_of_the_mean_size": 11.2, "mean_absolute_difference_in_changes_between_members_as_percent_of_their_mean_size": 7.9}, "RPBE-D3 against r²SCAN+rVV10": {"on_each_member's_sign": {"agree": 3, "disagree": 0}, "on_each_pair's_order": {"agree": 3, "disagree": 0}, "mean_difference": 0.543, "mean_absolute_difference_as_percent_of_the_mean_size": 11.8, "mean_absolute_difference_in_changes_between_members_as_percent_of_their_mean_size": 11.0}, "HSE06-D3 against r²SCAN+rVV10": {"on_each_member's_sign": {"agree": 3, "disagree": 0}, "on_each_pair's_order": {"agree": 3, "disagree": 0}, "mean_difference": -0.443, "mean_absolute_difference_as_percent_of_the_mean_size": 9.6, "mean_absolute_difference_in_changes_between_members_as_percent_of_their_mean_size": 19.5}, "ωB97M-V against r²SCAN+rVV10": {"on_each_member's_sign": {"agree": 3, "disagree": 0}, "on_each_pair's_order": {"agree": 3, "disagree": 0}, "mean_difference": -0.233, "mean_absolute_difference_as_percent_of_the_mean_size": 5.1, "mean_absolute_difference_in_changes_between_members_as_percent_of_their_mean_size": 2.4}}}]}